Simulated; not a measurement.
{"series": "Single impacts of Ar at 50 eV on Si(100)-(2×1), with one H on each dimer atom, aimed at point 1 of an evenly scattered sequence", "what_changes": "the angle from the normal", "about": "These values are gathered from the members' own records, and the series may have further members that aren't given here. A pair of members is compared in the methods that have both. The methods disagree on it if two put it in opposite orders, each by more than any stated margin, and it's otherwise too close to tell if one is within that margin. Signs are counted likewise. A percentage is null where the mean size is within the margin. Agreement between methods doesn't show that they're right.", "quantities": [{"quantity": "the share of its energy that the projectile takes away, in %", "methods_and_checks": ["Each value is from one trajectory of a neutral atom into a slab at rest, by Born–Oppenheimer dynamics in VASP in the functional that is named. It hasn't been checked against measurements. The periodic cells are small, which can change what leaves and the damage. Such cells were tested against much larger ones with Ar, on a learned potential. Where either cell lost an atom off its top, both lost as many in about 70%. The counts of broken bonds differed by 28% of their mean. Bonds are judged by distance."], "members": [{"member": "0°", "note": "In r²SCAN: The Ar hasn't left by the end, when it's 3.2 Å beneath the host's top, with 0.0 eV of kinetic energy. Knocked out through the back: Si. The impact reaches the slab's back, so the slab wasn't relaxed. Its own record lists a doubt.", "r²SCAN": 0.0}, {"member": "30°", "note": "In r²SCAN: The Ar is still trapped at the end, and once relaxed lies 5.5 Å beneath the host's top, 2.57 Å from the nearest Si. Nothing leaves within 458 fs. Once relaxed, atoms of the slab that have moved by over 1 Å: 2 Si (the deepest began 6.7 Å beneath the host's top). The furthest move is 1.39 Å. Bonds between its remaining atoms that are broken: 1 Si–Si. New ones: none. Its own record lists a doubt.", "r²SCAN": 0.0}, {"member": "55°", "note": "In r²SCAN: The Ar is reflected, and keeps 5.23 eV (10.5% of its energy). Knocked off the top: SiH₂. Once relaxed, atoms of the slab that have moved by over 1 Å: 3 Si and 3 H (the deepest began 1.2 Å beneath the host's top), of which 2 took a like atom's place (1 with no change of bonds, as when a group turns). The furthest move is 5.12 Å. Bonds between its remaining atoms that are broken: 6 Si–Si and 2 Si–H. New ones: 6 Si–Si and 3 Si–H (1.50 to 2.55 Å). Its own record lists a doubt.", "r²SCAN": 10.5}, {"member": "75°", "note": "In r²SCAN: The Ar is reflected, and keeps 35.86 eV (71.7% of its energy). Nothing else leaves within 349 fs. Once relaxed, atoms of the slab that have moved by over 1 Å: 1 H (it began 1.4 Å above the host's top). The furthest move is 13.22 Å. Bonds between its remaining atoms that are broken: 1 Si–Si and 1 Si–H. New ones: 2 Si–H (1.57 to 1.58 Å).", "r²SCAN": 71.7}]}, {"quantity": "the projectile's greatest depth beneath the host's highest atom, in Å", "methods_and_checks": ["Each value is from one trajectory of a neutral atom into a slab at rest, by Born–Oppenheimer dynamics in VASP in the functional that is named. It hasn't been checked against measurements."], "members": [{"member": "0°", "note": "Its own record lists a doubt.", "r²SCAN": 3.74}, {"member": "30°", "note": "Its own record lists a doubt.", "r²SCAN": 6.42}, {"member": "55°", "note": "Its own record lists a doubt.", "r²SCAN": 0.35}, {"member": "75°", "r²SCAN": -1.79}]}, {"quantity": "the greatest kinetic energy of any of the slab's atoms, in eV", "methods_and_checks": ["Each value is from one trajectory of a neutral atom into a slab at rest, by Born–Oppenheimer dynamics in VASP in the functional that is named. It hasn't been checked against measurements."], "members": [{"member": "0°", "note": "Its own record lists a doubt.", "r²SCAN": 36.47}, {"member": "30°", "note": "Its own record lists a doubt.", "r²SCAN": 8.25}, {"member": "55°", "note": "Its own record lists a doubt.", "r²SCAN": 19.2}, {"member": "75°", "r²SCAN": 2.83}]}, {"quantity": "the potential energy at the step with the greatest force on the projectile, in eV", "methods_and_checks": ["Single points in VASP on structures from one r²SCAN trajectory for each member, counted from the slab at rest and the projectile far away. All the methods share those structures, and what an impact leaves is partly chance, so their agreement doesn't make a jump between members a trend. No such energy has been checked against a measurement."], "members": [{"member": "0°", "note": "Its own record lists a doubt.", "r²SCAN": 24.43, "r²SCAN+rVV10": 24.25, "PBEsol": 23.41, "RPBE": 24.98}, {"member": "30°", "note": "Its own record lists a doubt.", "r²SCAN": 17.6, "r²SCAN+rVV10": 17.4, "PBEsol": 16.46, "RPBE": 18.12}, {"member": "55°", "note": "Its own record lists a doubt.", "r²SCAN": 20.52, "r²SCAN+rVV10": 20.33, "PBEsol": 19.24, "RPBE": 20.94}, {"member": "75°", "r²SCAN": 8.68, "r²SCAN+rVV10": 8.5, "PBEsol": 7.48, "RPBE": 8.83}], "agreement": {"margin": 0.2, "all methods": {"on_each_member's_sign": {"agree": 4, "disagree": 0}, "on_each_pair's_order": {"agree": 6, "disagree": 0}}, "r²SCAN+rVV10 against r²SCAN": {"on_each_member's_sign": {"agree": 4, "disagree": 0}, "on_each_pair's_order": {"agree": 6, "disagree": 0}, "mean_difference": -0.188, "mean_absolute_difference_as_percent_of_the_mean_size": 1.1, "mean_absolute_difference_in_changes_between_members_as_percent_of_their_mean_size": 0.1}, "PBEsol against r²SCAN": {"on_each_member's_sign": {"agree": 4, "disagree": 0}, "on_each_pair's_order": {"agree": 6, "disagree": 0}, "mean_difference": -1.16, "mean_absolute_difference_as_percent_of_the_mean_size": 6.5, "mean_absolute_difference_in_changes_between_members_as_percent_of_their_mean_size": 1.7}, "RPBE against r²SCAN": {"on_each_member's_sign": {"agree": 4, "disagree": 0}, "on_each_pair's_order": {"agree": 6, "disagree": 0}, "mean_difference": 0.41, "mean_absolute_difference_as_percent_of_the_mean_size": 2.3, "mean_absolute_difference_in_changes_between_members_as_percent_of_their_mean_size": 2.6}}}, {"quantity": "the lasting energy of the relaxed slab and of all that left it, in eV", "methods_and_checks": ["Single points in VASP on structures from one r²SCAN trajectory for each member, counted from the slab at rest and the projectile far away. All the methods share those structures, and what an impact leaves is partly chance, so their agreement doesn't make a jump between members a trend. No such energy has been checked against a measurement. The periodic cells are small, which can change what leaves and the damage. Such cells were tested against much larger ones with Ar, on a learned potential. Where either cell lost an atom off its top, both lost as many in about 70%. The counts of broken bonds differed by 28% of their mean. Bonds are judged by distance."], "members": [{"member": "0°", "note": "The impact reaches the slab's back, so the slab wasn't relaxed. Its own record lists a doubt."}, {"member": "30°", "note": "One k-point couples the damage to its periodic images, so each method's value includes +0.29 eV, by which a shifted 2×2 mesh changes r²SCAN's on the same structures. Its own record lists a doubt.", "r²SCAN": 6.79, "r²SCAN+rVV10": 6.58, "PBEsol": 5.83, "RPBE": 6.85}, {"member": "55°", "note": "One k-point couples the damage to its periodic images, so each method's value includes +0.34 eV, by which a shifted 2×2 mesh changes r²SCAN's on the same structures. Its own record lists a doubt.", "r²SCAN": 10.05, "r²SCAN+rVV10": 10.18, "PBEsol": 9.61, "RPBE": 9.19}, {"member": "75°", "note": "One k-point couples the damage to its periodic images, so each method's value includes +0.01 eV, by which a shifted 2×2 mesh changes r²SCAN's on the same structures.", "r²SCAN": 2.81, "r²SCAN+rVV10": 2.8, "PBEsol": 2.54, "RPBE": 2.68}], "agreement": {"margin": 0.3, "all methods": {"on_each_member's_sign": {"agree": 3, "disagree": 0}, "on_each_pair's_order": {"agree": 3, "disagree": 0}}, "r²SCAN+rVV10 against r²SCAN": {"on_each_member's_sign": {"agree": 3, "disagree": 0}, "on_each_pair's_order": {"agree": 3, "disagree": 0}, "mean_difference": -0.03, "mean_absolute_difference_as_percent_of_the_mean_size": 1.8, "mean_absolute_difference_in_changes_between_members_as_percent_of_their_mean_size": 4.7}, "PBEsol against r²SCAN": {"on_each_member's_sign": {"agree": 3, "disagree": 0}, "on_each_pair's_order": {"agree": 3, "disagree": 0}, "mean_difference": -0.557, "mean_absolute_difference_as_percent_of_the_mean_size": 8.5, "mean_absolute_difference_in_changes_between_members_as_percent_of_their_mean_size": 9.5}, "RPBE against r²SCAN": {"on_each_member's_sign": {"agree": 3, "disagree": 0}, "on_each_pair's_order": {"agree": 3, "disagree": 0}, "mean_difference": -0.31, "mean_absolute_difference_as_percent_of_the_mean_size": 5.3, "mean_absolute_difference_in_changes_between_members_as_percent_of_their_mean_size": 12.7}}}]}